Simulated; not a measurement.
{"series": "Zn at the Σ5 (001) twist boundary of fcc metals", "what_changes": "the host", "about": "These values are gathered from the members' own records, and the series may have further members that aren't given here. A pair of members is compared in the methods that have both. The methods disagree on it if two put it in opposite orders, each by more than any stated margin, and it's otherwise too close to tell if one is within that margin. Signs are counted likewise. A percentage is null where the mean size is within the margin. Agreement between methods doesn't show that they're right.", "quantities": [{"quantity": "segregation energy, in eV: the guest's lowest form at the boundary less its lowest in the bulk, so negative where it's bound", "methods_and_checks": ["r²SCAN relaxations, from a learned potential's search, with the other methods as single points on those structures, scaled to their own lattices. They're at 0 K, with one guest in a small periodic cell. In our tests on 14 cases in metals, twice the area moved the lowest segregation energy by 0.04 eV on average (6% of the mean size, and at most 0.20 eV), and the change in the work of separation by 0.05 eV on average (5% of the mean size, and at most 0.39 eV). Harder searches on other potentials found a form over 0.05 eV lower, in the bulk or at the boundary, in none of 40 random cases, and on the faces in 1 of 40. This sort missed its lab check, of segregation energies in metals. Differences between guests' enthalpies in one metal were off by 0.43 eV, or 139% of their measured size. The median of three of our higher-energy boundaries stood for a polycrystal. Ours is the lowest site's energy at 0 K, while a measurement is made hot, and averages over many sites."], "members": [{"member": "Cu", "r²SCAN": -0.12, "PBEsol": -0.13, "RPBE": -0.11}, {"member": "Rh", "r²SCAN": -0.21, "PBEsol": -0.26, "RPBE": -0.21}, {"member": "Ir", "r²SCAN": -0.33, "PBEsol": -0.35, "RPBE": -0.37}], "agreement": {"margin": 0.05, "all methods": {"on_each_member's_sign": {"agree": 3, "disagree": 0}, "on_each_pair's_order": {"agree": 3, "disagree": 0}}, "PBEsol against r²SCAN": {"on_each_member's_sign": {"agree": 3, "disagree": 0}, "on_each_pair's_order": {"agree": 3, "disagree": 0}, "mean_difference": -0.0267, "mean_absolute_difference_as_percent_of_the_mean_size": 12.1, "mean_absolute_difference_in_changes_between_members_as_percent_of_their_mean_size": 19.0}, "RPBE against r²SCAN": {"on_each_member's_sign": {"agree": 3, "disagree": 0}, "on_each_pair's_order": {"agree": 3, "disagree": 0}, "mean_difference": -0.01, "mean_absolute_difference_as_percent_of_the_mean_size": 7.6, "mean_absolute_difference_in_changes_between_members_as_percent_of_their_mean_size": 23.8}}}, {"quantity": "change in the ideal work of separation, in eV for each guest, when the boundary is parted into two free faces, with the guest in its lowest form on or just under either face", "methods_and_checks": ["r²SCAN relaxations, from a learned potential's search, with the other methods as single points on those structures, scaled to their own lattices. They're at 0 K, with one guest in a small periodic cell. In our tests on 14 cases in metals, twice the area moved the lowest segregation energy by 0.04 eV on average (6% of the mean size, and at most 0.20 eV), and the change in the work of separation by 0.05 eV on average (5% of the mean size, and at most 0.39 eV). Harder searches on other potentials found a form over 0.05 eV lower, in the bulk or at the boundary, in none of 40 random cases, and on the faces in 1 of 40. This sort passed its lab check, of the sign of a guest's effect on cohesion in metals. Most of those measurements are loose, and the size of the change is unchecked."], "members": [{"member": "Cu", "r²SCAN": -0.16, "PBEsol": -0.16, "RPBE": -0.11}, {"member": "Rh", "r²SCAN": -0.38, "PBEsol": -0.43, "RPBE": -0.37}, {"member": "Ir", "r²SCAN": -0.86, "PBEsol": -0.93, "RPBE": -0.83}], "agreement": {"margin": 0.05, "all methods": {"on_each_member's_sign": {"agree": 3, "disagree": 0}, "on_each_pair's_order": {"agree": 3, "disagree": 0}}, "PBEsol against r²SCAN": {"on_each_member's_sign": {"agree": 3, "disagree": 0}, "on_each_pair's_order": {"agree": 3, "disagree": 0}, "mean_difference": -0.04, "mean_absolute_difference_as_percent_of_the_mean_size": 8.6, "mean_absolute_difference_in_changes_between_members_as_percent_of_their_mean_size": 10.0}, "RPBE against r²SCAN": {"on_each_member's_sign": {"agree": 3, "disagree": 0}, "on_each_pair's_order": {"agree": 3, "disagree": 0}, "mean_difference": 0.03, "mean_absolute_difference_as_percent_of_the_mean_size": 6.4, "mean_absolute_difference_in_changes_between_members_as_percent_of_their_mean_size": 5.7}}}]}